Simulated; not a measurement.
{"formula": "MnIn12", "space_group": "Im-3", "property": "magnetic ground state among collinear orders", "method": {"name": "r²SCAN", "program": "dft", "known_error": "On metals of V to Ni other than oxides and halides in our tests, it told rightly whether a magnet has a net moment or is an antiferromagnet in 82 of 96, made strong magnets' net moments 14% too large on average, and gave moments to 13 of 22 that have no magnetic order. Its competing phases and elements may have used any of our builds. Put on one zero, their energies agreed within 0.13 meV per atom in nine of ten, but about one magnetic run in fifty ended in another state."}, "notes": ["The moments are spins alone, and a site's is that within a sphere whose radius is about 0.4 of its atom's shortest bond.", "Plain r²SCAN's moments in the antiferromagnetic metals that we tested were about right where the measured ones are large, but 1 to 2 μB too high where those are about 2 μB or less. Plain r²SCAN also gives moments, small or large, to many metals that have no magnetic order."], "caution": "Some of these results are doubtful; see the notes after them.", "structure": {"cell": {"a": 8.648}, "sites": [["Mn", "2a", 0, 0, 0], ["In", "24g", 0, 0.1863, 0.3074]], "relaxed_in": "r²SCAN", "starting_structure": "a guess, made by putting other elements into another crystal's structure, and relaxing or resizing it with learned potentials"}, "values": {"magnetic_order": "antiferromagnetic", "kind_of_order_is_decided_in_this_method": false, "net_moment_μB_per_formula_unit": 0.0, "site_moments_μB": {"Mn": [4.14, -4.14]}, "list_of_orders": [{"order": "parallel spins", "energy_meV_per_magnetic_atom": 0}, {"order": "the ground state's order (spins opposed in all of the Mn–Mn pairs at 7.51 Å)", "energy_meV_per_magnetic_atom": 0.9}, {"order": "spins opposed in half of the Mn–Mn pairs at 7.51 Å", "energy_meV_per_magnetic_atom": 15.5}]}, "ground_state": {"method": "r²SCAN", "program": "dft", "energy_above_hull_meV_per_atom": 24}, "notes_on_the_results": {"notes": ["By their coarse meshes of k-points, the list's energies can be several meV off.", "The magnetic order is undecided, since the orders that were compared may have ended in different structures or states. The values are for the one that ends lowest. Spins are opposed in all of the Mn–Mn pairs at 7.49 Å and in none at 8.65 Å. The spins form alternating (100) layers, 4.3 Å apart. With its spins parallel, the net moment is 3.61 μB per formula unit, which counts the spin outside the spheres too.", "This is the lowest state found from three collinear starts. The list's distances and energies, per Mn, are from rougher runs with fewer k-points, on the structure relaxed from parallel spins. With the two compared states relaxed and with the full k-points, this state lies 18.8 meV per Mn below parallel spins.", "The spins lie far apart for so large a coupling. So the final difference probably comes from a distortion or a state that only one of the orders reached."]}}